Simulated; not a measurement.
{"material": "P6₃/mcm Sc₅Ge₃(10-10) on R-3m LaCuO₂(01-12)", "family": "metals on semiconductors and insulators", "design": {"substrate": "LaCuO2", "film": "Sc5Ge3", "fit": 1}, "method": "One abrupt interface between two stoichiometric slabs in vacuum, at 0 K, with the film strained to the substrate. Indices are on the axes of each space group's standard setting. Each crystal was relaxed beforehand in r²SCAN+rVV10 in VASP. The learned potential PET-MAD ranked its faces and endings, and with D3 chose the arrangement, and but for magnetic metals and some other magnets set the film's thinning and inner displacements and each slab's far face, which DFT holds as they are. r²SCAN+rVV10 in our DFT code (PAW, 480 eV, dipole correction) relaxed up to 6 Å on each side of the interface, and the same atoms of each slab alone, for up to three pairs of endings. The values are those of the pair with the highest work of separation less the cost of its two cuts, which is the potential's less what the bare slabs gain in DFT. Band edges are those of the unstrained bulk crystals in HSE06, plus any spin–orbit shift from r²SCAN in VASP, lined up by the atoms' potentials in each slab's middle, and followed to the interface along any field there.", "check_against_measurements": {"summary": "The barriers were compared with published measurements on 249 pairs, whatever face was measured and with a pair's two barriers related by its measured gap, and were 0.45 eV off for electrons and 0.53 for holes (root mean square), with the largest misses on wide gaps. Their differences between two substrates under one metal beat predicting none, though for electrons only narrowly without the gaps of over 5 eV, but those between two metals on one substrate didn't: they were 0.44 eV off against 0.38, though 70% of those measured at 0.2 eV or more had the right sign. The works were compared with those of 62 pairs, mostly from liquid drops on ceramics or glass and then raised by 28% (the median by which the solid metals' calculated surface energies exceed their liquids' measured surface tensions), and were 0.76 J/m² too high on average, most of all on nitrides, SiC and diamond, and their differences were worse than predicting none (1.04 against 0.54 J/m²). The dipole is unchecked. Where two metals' barriers were calculated to differ by 0.65 eV or more, the measured difference was typically a third of that, so a ranking of metals is the calculation's, and may not hold in real contacts. The 25 electron barriers that were calculated at 0.6 eV or less, with 1.5 eV or more for holes, were 0.5 eV too low on average. About a fifth of the library was added after this comparison: most of its magnets, ordered alloys and semimetals, every crystal of over 24 atoms, and those with Pr, Nd or a noble gas. Eleven electron barriers with those metals, seven of them Cr's, were then 0.77 eV off, or 0.43 without Cr on BN, which was 2.2 eV too low. Three more were stopped unfinished.", "properties": {"electron barrier": {"bar": "missed, with an error in a change of substrate of 0.63 eV, against a bar of 0.40 and 1.31 for predicting no change", "least_change_taken_as_resolved": "0.65 eV"}, "hole barrier": {"bar": "missed, with an error in a change of substrate of 0.80 eV, against a bar of 0.40 and 1.71 for predicting no change", "least_change_taken_as_resolved": "0.8 eV"}}, "failed": {"a barrier's change between two metals on one substrate": "an error of 0.44 eV, against a bar of 0.40 and 0.38 for predicting no change", "work of separation": "an error in a change of 1.04 J/m², against a bar of 0.45 and 0.54 for predicting no change"}}, "known_limit": "Against measurements of liquid metals on crystals with a gap, this method's works of separation did worse than predicting no change. They are those of ideal, clean faces, and can be many times the measured ones, above all on diamond, SiC and nitrides. Our DFT code often warns that a k-mesh, which is shifted off Γ, lacks the crystal's symmetry. For 107 bulk crystals with that warning, the HSE06 gaps were within 0.1 eV of VASP's. Its effect on the slabs is untested.", "warnings": ["Nothing tests how far the two crystals would react in time, or whether this interface could be grown. Other faces, endings or oxygen contents can give very different values."], "caution": "Some of these results are doubtful; see the notes after them.", "substrate": {"formula": "LaCuO2", "space_group": "R-3m", "lattice_lengths_A": [3.832, 3.832, 16.906], "face": "(01-12)", "cells_in_the_ending": 1, "outer_planes_before_relaxing": "O, LaCu at 0.7 Å, O at 1.3 Å", "on_the_relaxed_bare_face": "each element's outermost atom lies at a depth of 0.0 Å for O, 0.5 Å for La and 0.6 Å for Cu", "hse06_gap_eV": 3.82, "r2scan_rvv10_gap_without_spin_orbit_coupling_eV": 2.72, "spin_orbit_coupling_included": true, "bare_ionisation_energy_eV": 5.32, "bare_electron_affinity_eV": 1.5}, "film": {"formula": "Sc5Ge3", "space_group": "P6_3/mcm", "lattice_lengths_A": [7.926, 7.926, 5.889], "face": "(10-10)", "cells_in_the_ending": 1, "outer_planes_before_relaxing": "Sc₂, Sc₂ at 0.6 Å, Ge₂ at 1.0 Å, Ge₂ at 2.5 Å", "on_the_relaxed_bare_face": "each element's outermost atom lies at a depth of 0.0 Å for Sc and 0.7 Å for Ge", "note": "The lattice lengths are the unstrained crystal's, and the bare levels the strained film's.", "bare_work_function_eV": 3.12}, "fit": "1 cell of Sc₅Ge₃(10-10) on 2 of LaCuO₂(01-12), with [0001] along [01-1-1], in 46.4 Å² and 80 atoms; the film is strained by +2.8% and −3.3% in the plane and +0.4% along its normal", "values": {"electron_barrier_eV": 0.71, "hole_barrier_eV": 3.1, "work_of_separation_J_per_m2": 2.23, "shortest_distance_across_A": 2.02, "interface_dipole_eV": 0.9}, "standard_errors": {}, "definitions": {"electron_barrier_eV": "The substrate's conduction edge less the Fermi level.", "hole_barrier_eV": "The Fermi level less the substrate's valence edge.", "work_of_separation_J_per_m2": "The energy to part the interface into two relaxed slabs, with the film still strained.", "shortest_distance_across_A": "The shortest distance between an atom of the substrate and one of the film.", "interface_dipole_eV": "How far joining raises the film's levels against the substrate's, from where a common vacuum level puts them."}, "search": ["the learned potential PET-MAD, with D3's dispersion, relaxed 30 placings of 3 pairs of endings, and has a work of separation of 2.49 J/m² for this one", "LaCuO₂ ends, before relaxing and in one cell of its face, in O, LaCu at 0.7 Å, O at 1.3 Å", "Sc₅Ge₃ ends, before relaxing and in one cell of its face, in Sc₂, Sc₂ at 0.6 Å, Ge₂ at 1.0 Å, Ge₂ at 2.5 Å"], "other_endings": ["in the same DFT with Sc₅Ge₃ ending in Sc₂Ge₂, Sc₂ at 1.7 Å, Sc₂ at 2.3 Å, Ge₂ at 2.7 Å, which ranks 0.32 J/m² behind: electron barrier 2.10 eV, hole barrier 1.71 eV, dipole −0.27 eV and work of separation 1.91 J/m², with a bare work function of 3.34 eV for Sc₅Ge₃ and Sc–O nearest across (its joined cell's furthest atom, of Cu, moved 2.65 Å; less sure, for a rearranged joined cell and the start of a reaction or of mixing)", "in the same DFT with Sc₅Ge₃ ending in Ge₂, Sc₂ at 0.4 Å, Sc₂ at 1.0 Å, Sc₂Ge₂ at 2.7 Å, which ranks 0.73 J/m² behind: electron barrier 2.07 eV, hole barrier 1.75 eV, dipole +1.03 eV and work of separation 1.45 J/m², with a bare work function of 4.60 eV for Sc₅Ge₃ and Sc–O nearest across (its joined cell's furthest atom, of O, moved 2.09 Å; less sure, for a rearranged joined cell)"], "bonding": "shortest distance across 2.02 Å (Sc–O, the film's atom first); contacts within 1.17 times their covalent radii and 0.7 Å of both atoms' shortest: Sc–O 8.6 per nm² at 2.02–2.11 Å, Sc–Cu 6.5 per nm² at 2.60–2.79 Å, Ge–La 4.3 per nm² at 3.56–3.79 Å", "structure": {"cell_A": [[0.0, 6.054, 0.0], [-7.664, 0.0, 0.0], [0.0, 0.0, 44.8]], "symbols": "O La Cu O O La Cu O O La Cu O O La Cu O O La Cu O O La Cu O O La Cu O O La Cu O O La Cu O O La Cu O O La Cu O O La Cu O Sc Sc Ge Ge Sc Sc Sc Sc Ge Ge Ge Ge Sc Sc Sc Sc Sc Sc Ge Ge Sc Sc Sc Sc Ge Ge Ge Ge Sc Sc Sc Sc", "substrate_atoms": 48, "positions_from_the_learned_potential_A": [[-3.83, 4.65, 7.19], [-1.91, 5.85, 7.68], [-3.83, 2.96, 7.77], [-7.66, 1.24, 8.27], [-1.91, 5.86, 10.03], [-3.83, 1.18, 10.67], [-1.91, 4.19, 10.7], [-1.92, 2.51, 11.34], [-3.83, 1.06, 13.1], [-1.92, 2.42, 13.76], [-3.83, 5.44, 13.76], [-0.0, 3.77, 14.42], [-1.92, 2.28, 16.19], [-3.83, 3.63, 16.85], [-1.92, 0.6, 16.85], [-1.92, 4.98, 17.51], [-3.85, 3.65, 19.3], [-1.93, 4.95, 19.88], [-3.82, 1.98, 19.94], [-0.04, 0.24, 20.66], [-2.1, 4.87, 22.4], [-3.81, 0.44, 22.92], [-2.11, 3.22, 23.2], [-1.73, 1.45, 23.61], [-7.66, 4.65, 7.19], [-5.74, 5.85, 7.68], [-7.66, 2.96, 7.77], [-3.83, 1.24, 8.27], [-5.74, 5.86, 10.03], [-7.66, 1.18, 10.67], [-5.74, 4.19, 10.7], [-5.75, 2.51, 11.34], [-7.66, 1.06, 13.1], [-5.75, 2.42, 13.76], [0.0, 5.44, 13.76], [-3.83, 3.77, 14.42], [-5.75, 2.28, 16.19], [0.0, 3.63, 16.85], [-5.75, 0.6, 16.85], [-5.75, 4.98, 17.51], [-7.65, 3.6, 19.35], [-5.73, 5.0, 19.9], [-0.01, 1.92, 20.0], [-3.78, 0.31, 20.6], [-5.62, 5.07, 22.34], [-0.03, 5.86, 22.94], [-5.21, 4.0, 23.92], [-6.86, 0.97, 24.95], [-0.15, 4.03, 37.61], [-4.28, 1.02, 37.61], [-5.15, 4.02, 37.54], [-6.95, 1.0, 37.55], [-3.16, 4.03, 35.9], [-1.27, 1.0, 35.9], [-6.05, 5.54, 35.29], [-6.05, 2.52, 35.28], [-3.72, 1.0, 34.91], [-0.71, 4.03, 34.91], [-4.53, 4.03, 33.42], [-7.57, 1.0, 33.42], [-2.22, 5.55, 33.0], [-2.21, 2.52, 33.0], [-5.12, 1.01, 32.38], [-6.97, 4.03, 32.38], [-4.23, 4.04, 30.72], [-0.2, 1.0, 30.72], [-1.43, 4.03, 30.72], [-3.0, 1.02, 30.72], [-6.99, 3.98, 29.08], [-5.1, 0.98, 29.06], [-2.16, 5.57, 28.4], [-2.26, 2.54, 28.45], [-7.55, 1.11, 28.09], [-4.54, 4.06, 28.05], [-0.69, 4.03, 26.43], [-3.68, 0.97, 26.5], [-6.07, 5.57, 26.22], [-5.95, 2.5, 26.06], [-1.18, 1.35, 25.56], [-3.24, 4.03, 25.66]], "relaxed_positions_A": [[-3.83, 4.65, 7.19], [-1.91, 5.85, 7.68], [-3.83, 2.96, 7.77], [-7.66, 1.24, 8.27], [-1.91, 5.86, 10.03], [-3.83, 1.18, 10.67], [-1.91, 4.19, 10.7], [-1.92, 2.51, 11.34], [-3.83, 1.06, 13.1], [-1.92, 2.42, 13.76], [-3.83, 5.44, 13.76], [0.0, 3.77, 14.42], [-1.92, 2.28, 16.19], [-3.83, 3.63, 16.85], [-1.92, 0.6, 16.85], [-1.92, 4.98, 17.51], [-3.84, 3.57, 19.27], [-1.95, 4.9, 19.92], [-3.82, 1.92, 19.94], [-0.05, 0.16, 20.7], [-2.12, 4.73, 22.37], [-3.84, 0.33, 22.98], [-2.36, 3.04, 23.13], [-1.73, 1.3, 23.59], [-7.66, 4.65, 7.19], [-5.74, 5.85, 7.68], [-7.66, 2.96, 7.77], [-3.83, 1.24, 8.27], [-5.74, 5.86, 10.03], [-7.66, 1.18, 10.67], [-5.74, 4.19, 10.7], [-5.75, 2.51, 11.34], [-7.66, 1.06, 13.1], [-5.75, 2.42, 13.76], [0.0, 5.44, 13.76], [-3.83, 3.77, 14.42], [-5.75, 2.28, 16.19], [0.0, 3.63, 16.85], [-5.75, 0.6, 16.85], [-5.75, 4.98, 17.51], [-7.67, 3.5, 19.34], [-5.74, 4.91, 19.95], [-0.03, 1.83, 20.01], [-3.81, 0.26, 20.6], [-5.65, 4.9, 22.3], [-0.05, 5.61, 23.02], [-4.95, 3.66, 23.71], [-6.82, 0.87, 24.9], [-0.08, 3.98, 37.61], [-4.22, 0.98, 37.61], [-5.08, 3.98, 37.55], [-6.88, 0.96, 37.55], [-3.09, 3.98, 35.9], [-1.2, 0.96, 35.9], [-5.98, 5.5, 35.29], [-5.98, 2.47, 35.28], [-3.65, 0.96, 34.92], [-0.64, 3.98, 34.92], [-4.46, 3.99, 33.42], [-7.5, 0.96, 33.42], [-2.15, 5.5, 33.0], [-2.15, 2.47, 33.01], [-5.05, 0.96, 32.38], [-6.91, 3.98, 32.38], [-4.16, 3.99, 30.73], [-0.13, 0.95, 30.73], [-1.36, 3.98, 30.73], [-2.93, 0.97, 30.73], [-6.93, 3.92, 29.04], [-5.02, 0.95, 29.04], [-2.08, 5.52, 28.36], [-2.19, 2.47, 28.42], [-7.48, 1.07, 28.08], [-4.48, 4.0, 28.04], [-0.64, 3.96, 26.39], [-3.63, 0.9, 26.49], [-6.07, 5.55, 26.24], [-5.89, 2.44, 25.95], [-1.13, 1.26, 25.52], [-3.21, 3.95, 25.62]], "largest_force_eV_per_A": 0.065}, "notes_on_the_results": {"warnings": ["The joined cell has rearranged, moving an atom of O in LaCuO₂ by 1.7 Å, and another search could end elsewhere.", "The crystals have begun to react or mix, and the values include that. These atoms have lost at least half of their shortest bonds to their own crystal, and are bonded to the other: 1 Cu of LaCuO₂ (from O to Sc) and 1 O of LaCuO₂ (from Cu to Sc)."]}, "run_times": ["structure search with the learned potential PET-MAD and D3 (80 atoms): 202 s on 16 vCPUs (AMD EPYC).", "r²SCAN+rVV10 potentials and edges of a bulk crystal in our DFT code (4 atoms): 9 s on 16 vCPUs (Intel Xeon).", "HSE06 band edges of a bulk crystal in our DFT code (4 atoms): 7 s on 16 vCPUs (AMD EPYC).", "r²SCAN+rVV10 relaxation of a slab in our DFT code, 7 runs (32 to 80 atoms): 36 to 705 s each on 16 vCPUs (Intel Xeon).", "r²SCAN+rVV10 single point of a slab in our DFT code, 7 runs (32 to 80 atoms): 48 to 331 s each on 16 vCPUs (Intel Xeon)."]}